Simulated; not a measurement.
{"reaction": "CrO2Cl2 + H → CrO2Cl + HCl", "what": "Abstraction in the gas: H takes Cl from Cr.", "about": "One reaction of two uncharged molecules in the gas. The first is a precursor for atomic layer or chemical vapour deposition, a fragment of one or the product of its earlier exchanges, and the other a co-reactant, etchant, by-product or radical that it may meet. Such reactions run where doses overlap, and are only analogues of those on a surface. The reaction was listed by rule, so the same pair may react faster in another way, and its molecules may never have been made. Each is taken as a monomer, though some, such as BH3 and many of Al's, dimerise. Formulas show which atoms are joined, and no multiple bonds.", "method": {"program": "PySCF 2.15.1, in Gaussian basis sets with density fitting. Elements beyond Kr have scalar-relativistic core potentials, and lighter ones no relativity.", "search": "The learned potential OrbMol-v2 searched each molecule's shapes, conformers and spins. It sought the path from random guesses with the bonds half made, and by drawing the free molecules together, and followed each saddle down on both sides. Isomers of one complex are taken to interconvert freely.", "structures": "The lowest few forms of each molecule and the lowest path's saddles were relaxed in ωB97X-D3(BJ), in def2-TZVP with def2-SVP on C and H. So were that path's intermediates, and the reactants' complex and the deepest one where the potential binds them by over 34 kJ/mol, in one whole spin. That functional also gave the harmonic vibrations (by finite differences), the dipoles, the Mayer bond orders and the Hirshfeld charges, whose free atoms are spherical, spin-restricted Hartree–Fock ones.", "energies": "Single points on those structures in def2-TZVPD, with no counterpoise correction. ωB97M-V is the main method, and each molecule has the spin that is lowest in it. Open shells are unrestricted, and so is a singlet saddle, pair's complex or molecule with a partly filled d shell, where ωB97X-D3(BJ) finds that lower. Those states were tested for stability only in that functional, from which the others start. The d⁰ molecules of Cr, Ru and Os were tested too, unless a doubt says otherwise, but are taken as open shells only where all four functionals prefer that by 8 kJ/mol or more, since exact exchange favours it. Other singlet molecules are restricted and untested. r²SCAN has no exact exchange, and usually puts barriers too low. Spin–orbit coupling is left out, but for the levels of free O, OH and halogen atoms, which are from separate first-order PBE0 runs in our DFT code.", "CCSD(T)": "On restricted Hartree–Fock orbitals with a frozen core, in def2-TZVPP, plus MP2's change on going to def2-QZVPP. It isn't extrapolated to a complete basis. Transition metals' outer s and p shells, and the d shells of Ga to Br and In to I, are correlated in these valence bases with no counterpoise correction, which overbinds their saddles and complexes (by up to 26 kJ/mol, or 39%, in a few tests in MP2).", "thermal_terms": "Ideal gases at 1 bar, of rigid rotors with unscaled harmonic vibrations, each in one conformer. The entropy of modes under about 100 cm⁻¹ is damped by Grimme's formula. All the methods share these terms.", "rates": "Transition-state theory from the free reactants over each saddle, with Eckart's tunnelling. That is in series with their meeting, as hard spheres 5 Å across, and with the products' parting, by detailed balance with such a meeting (or for a single product, with its falling apart at kT/h). They're forward rates, in the limit of high pressure, with any complex in a steady state. An error of 10 kJ/mol changes one eightfold at 300 °C. The shared entropies' error can be tenfold too, and isn't in the spread."}, "known_errors": ["Against measurements on small molecules, ωB97M-V missed three of our five marks. Its reaction enthalpies are off by 7 kJ/mol on average (8%) in 27 cases with no transition metal, which passed, and by 20 (24%) in 14 with one, which missed. Its 16 rates of abstraction are off threefold on average, which passed. Its 12 other rates are off twentyfold, and their changes between like cases by 106%, which missed. The worst are its only two of transition metals: Ti(NMe2)4 with NH3 is ten million times too slow, for no known reason, and Fe(CO)4 with H2, which changes spin, 20,000 times too fast. Its 20 activation energies are off by 7 kJ/mol (42%), which missed. In that order CCSD(T), which lacks that Ti case, is off by 6%, 16%, elevenfold, eightfold and 21%. Four more cases have no calculated rate. Nearly all the rates are of silanes and germanes, and none is of Mo, W, Ru, Rh or Ir, nor of an exchange between centres, a silylation, an addition to an oxo or a transfer of O.", "In 47 random cases with a rate, most of them small, a separate search from other random starts gave one over ten times higher in 1 (2%), by 300,000 times, and over ten times lower in 2.", "DFT refines only the potential's lowest saddle for a stage, unless that fails. "], "molecules": {"CrO2Cl2": {"spin": "singlet", "reacting_bonds": ["Cr–Cl 2.11 Å, order 1.05"], "charges_e": ["Cr +0.70"], "dipole_D": 0.34, "symmetry_number": 2}, "H": {"spin": "doublet", "dipole_D": 0.0, "symmetry_number": 1}, "CrO2Cl": {"spin": "doublet", "charges_e": ["Cr +0.77"], "dipole_D": 0.92, "symmetry_number": 1}, "HCl": {"spin": "singlet", "reacting_bonds": ["H–Cl 1.28 Å, order 0.99"], "dipole_D": 1.26, "symmetry_number": 1}}, "reaction_enthalpy_at_298_K_kJ_mol": {"ωB97M-V": -169.9, "PW6B95-D3(BJ)": -155.2, "PBE0-D3(BJ)": -143.3, "r²SCAN-D4": -98.3, "CCSD(T)": -142.0, "range": "71.6 kJ/mol, 51% of their mean size", "signs": "agree"}, "of_which_zero_point_kJ_mol": 9.8, "reaction_entropy_at_298_K_J_mol_K": 62.4, "ωB97M-V_reaction_free_energy_at_1_bar_kJ_mol": {"100 °C": -192.9, "200 °C": -198.3, "300 °C": -203.3, "400 °C": -208.1}, "paths": [{"whole_spin": "doublet", "tries": 264, "path": "The lowest found. A lower one may exist.", "stages": [{"saddle_between": "the reactants' complex and the products' complex, by descents in DFT", "imaginary_mode_cm-1": "1500i", "enthalpy_over_the_free_reactants_at_298_K_kJ_mol": {"ωB97M-V": 21.4, "PW6B95-D3(BJ)": 8.6, "PBE0-D3(BJ)": 6.0, "r²SCAN-D4": -7.5, "CCSD(T)": 26.0, "range": "33.5 kJ/mol, 241% of their mean size", "signs": "differ"}, "of_which_zero_point_kJ_mol": 1.2, "entropy_at_298_K_J_mol_K": -78.6, "parting": ["Cr–Cl 2.11 Å, order 0.99"], "forming": ["H–Cl 2.01 Å, order 0.15"], "charge_on_the_first_reactants_atoms_e": -0.03, "spin_on_them": 0.29, "structure_Å": "Cr 0.00 0.00 0.00; Cl 0.36 -0.66 1.98; Cl 1.35 1.54 -0.50; O -1.43 0.55 -0.11; O 0.20 -1.16 -0.98; H 0.94 2.12 -2.38"}], "lowest_complexes_found": [{"what": "the reactants' complex", "enthalpy_over_the_free_reactants_at_298_K_kJ_mol": {"ωB97M-V": 1.0, "PW6B95-D3(BJ)": -0.5, "PBE0-D3(BJ)": -0.7, "r²SCAN-D4": -1.0, "range": "2.0 kJ/mol, of values near zero", "signs": "too near zero to tell"}, "entropy_at_298_K_J_mol_K": -53.7, "parting": ["Cr–Cl 2.11 Å, order 1.05"], "forming": ["H–Cl 5.21 Å, order 0.00"], "charge_on_the_first_reactants_atoms_e": -0.02, "spin_on_them": 0.03}]}], "rates": {"°C": [100, 200, 300, 400], "log10_rate_constant_cm3_per_molecule_and_s": {"ωB97M-V": [-13.0, -12.4, -12.0, -11.7], "PW6B95-D3(BJ)": [-11.3, -11.1, -10.9, -10.7], "PBE0-D3(BJ)": [-11.0, -10.8, -10.7, -10.6], "r²SCAN-D4": [-9.6, -9.6, -9.7, -9.7], "CCSD(T)": [-13.6, -12.9, -12.4, -12.1], "range": [4.0, 3.3, 2.7, 2.4]}, "ωB97M-V_log10_chance_per_collision": [-4.3, -3.8, -3.4, -3.2], "ωB97M-V_limited_at_300_°C_by": "a saddle", "ωB97M-V_tunnelling_factor_at_the_highest_saddle": [3.9, 2.3, 1.8, 1.5]}, "doubts": ["Some of these results are doubtful; see the notes after them."], "notes_on_the_results": {"doubts": ["CCSD(T) is unsure for CrO2Cl, whose T1 diagnostic is 0.045."]}, "run_times": ["search over shapes, conformers and spins, with the learned potential OrbMol-v2, 3 runs (2 to 5 atoms): 10 to 19 s each on 4 vCPUs (AMD EPYC).", "ωB97X-D3(BJ) relaxations and vibrations, and single points in four functionals, in PySCF, 2 runs (5 atoms): 191 to 1,545 s each on 8 vCPUs (AMD EPYC, Intel Xeon).", "ωB97X-D3(BJ) relaxations and vibrations, and single points in four functionals, in PySCF, 2 runs (1 to 2 atoms): 3 to 8 s each on 4 vCPUs (AMD EPYC).", "ωB97X-D3(BJ) relaxations and vibrations, and single points in four functionals, in PySCF (4 atoms): 428 s on 16 vCPUs (AMD EPYC).", "search for a reaction's path, with the learned potential OrbMol-v2, 2 runs (6 atoms): 119 to 125 s each on 16 vCPUs (AMD EPYC).", "ωB97X-D3(BJ) saddle search and vibrations, and single points in four functionals, in PySCF (6 atoms): 853 s on 8 vCPUs (Intel Xeon).", "ωB97X-D3(BJ) relaxation of a complex, its vibrations, and single points in four functionals, in PySCF (6 atoms): 644 s on 8 vCPUs (AMD EPYC).", "CCSD(T) in a triple-zeta basis, and MP2 in that and a quadruple-zeta one, in PySCF (6 atoms): 3,271 s on 16 vCPUs (Intel Xeon).", "CCSD(T) in a triple-zeta basis, and MP2 in that and a quadruple-zeta one, in PySCF, 2 runs (4 to 5 atoms): 278 to 903 s each on 8 vCPUs (AMD EPYC).", "CCSD(T) in a triple-zeta basis, and MP2 in that and a quadruple-zeta one, in PySCF, 2 runs (1 to 2 atoms): 2 to 4 s each on 4 vCPUs (AMD EPYC)."]}